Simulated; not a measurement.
{"material": "Fm-3m Co(111) on Fm-3m NiO(100)", "family": "metals on semiconductors and insulators", "design": {"substrate": "NiO", "film": "Co Fm-3m", "fit": 1}, "method": "One abrupt interface between two stoichiometric slabs in vacuum, at 0 K, with the film strained to the substrate. Indices are on the axes of each space group's standard setting. Each crystal was relaxed beforehand in r²SCAN+rVV10 in VASP. The learned potential PET-MAD ranked its faces and endings, and with D3 chose the arrangement, and but for magnetic metals and some other magnets set the film's thinning and inner displacements and each slab's far face, which DFT holds as they are. r²SCAN+rVV10 in our DFT code (PAW, 480 eV, dipole correction) relaxed up to 6 Å on each side of the interface, and the same atoms of each slab alone, for up to three pairs of endings. The values are those of the pair with the highest work of separation less the cost of its two cuts, which is the potential's less what the bare slabs gain in DFT. Band edges are those of the unstrained bulk crystals in HSE06, plus any spin–orbit shift from r²SCAN in VASP, lined up by the atoms' potentials in each slab's middle, and followed to the interface along any field there.", "check_against_measurements": {"summary": "The barriers were compared with published measurements on 249 pairs, whatever face was measured and with a pair's two barriers related by its measured gap, and were 0.45 eV off for electrons and 0.53 for holes (root mean square), with the largest misses on wide gaps. Their differences between two substrates under one metal beat predicting none, though for electrons only narrowly without the gaps of over 5 eV, but those between two metals on one substrate didn't: they were 0.44 eV off against 0.38, though 70% of those measured at 0.2 eV or more had the right sign. The works were compared with those of 62 pairs, mostly from liquid drops on ceramics or glass and then raised by 28% (the median by which the solid metals' calculated surface energies exceed their liquids' measured surface tensions), and were 0.76 J/m² too high on average, most of all on nitrides, SiC and diamond, and their differences were worse than predicting none (1.04 against 0.54 J/m²). The dipole is unchecked. Where two metals' barriers were calculated to differ by 0.65 eV or more, the measured difference was typically a third of that, so a ranking of metals is the calculation's, and may not hold in real contacts. The 25 electron barriers that were calculated at 0.6 eV or less, with 1.5 eV or more for holes, were 0.5 eV too low on average. About a fifth of the library was added after this comparison: most of its magnets, ordered alloys and semimetals, every crystal of over 24 atoms, and those with Pr, Nd or a noble gas. Eleven electron barriers with those metals, seven of them Cr's, were then 0.77 eV off, or 0.43 without Cr on BN, which was 2.2 eV too low. Three more were stopped unfinished.", "properties": {"electron barrier": {"bar": "missed, with an error in a change of substrate of 0.63 eV, against a bar of 0.40 and 1.31 for predicting no change", "least_change_taken_as_resolved": "0.65 eV"}, "hole barrier": {"bar": "missed, with an error in a change of substrate of 0.80 eV, against a bar of 0.40 and 1.71 for predicting no change", "least_change_taken_as_resolved": "0.8 eV"}}, "failed": {"a barrier's change between two metals on one substrate": "an error of 0.44 eV, against a bar of 0.40 and 0.38 for predicting no change", "work of separation": "an error in a change of 1.04 J/m², against a bar of 0.45 and 0.54 for predicting no change"}}, "known_limit": "Against measurements of liquid metals on crystals with a gap, this method's works of separation did worse than predicting no change. They are those of ideal, clean faces, and can be many times the measured ones, above all on diamond, SiC and nitrides. Our DFT code often warns that a k-mesh, which is shifted off Γ, lacks the crystal's symmetry. For 107 bulk crystals with that warning, the HSE06 gaps were within 0.1 eV of VASP's. Its effect on the slabs is untested.", "warnings": ["HSE06 can miss a magnet's gap by over 1 eV. It makes those of iron(III)'s and chromium(III)'s oxides too wide, and those of manganese(II)'s compounds too narrow.", "Only one relative direction of the two magnets' spins was tried.", "Nothing tests how far the two crystals would react in time, or whether this interface could be grown. Other faces, endings or oxygen contents can give very different values."], "substrate": {"formula": "NiO", "space_group": "Fm-3m", "lattice_lengths_A": [4.149, 4.149, 4.149], "face": "(100)", "cells_in_the_ending": 1, "outer_planes_before_relaxing": "Ni₂O₂, Ni₂O₂ at 2.1 Å", "on_the_relaxed_bare_face": "each element's outermost atom lies at a depth of 0.0 Å for O and 0.0 Å for Ni", "space_group_note": "The group is that without the spins. The cell was relaxed in a magnetic order of lower symmetry.", "hse06_gap_eV": 4.63, "r2scan_rvv10_gap_without_spin_orbit_coupling_eV": 2.4, "spin_orbit_coupling_included": false, "bare_ionisation_energy_eV": 6.06, "bare_electron_affinity_eV": 1.43}, "film": {"formula": "Co", "space_group": "Fm-3m", "lattice_lengths_A": [3.502, 3.502, 3.502], "face": "(111)", "cells_in_the_ending": 1, "outer_planes_before_relaxing": "Co, Co at 2.0 Å", "note": "The lattice lengths are the unstrained crystal's, and the bare levels the strained film's.", "bare_work_function_eV": 5.25}, "fit": "10 cells of Co(111) on 3 of NiO(100), with [2-31] along [01-3], in 51.6 Å² and 168 atoms; the film is strained by +0.5% and −3.3% in the plane and +1.5% along its normal", "values": {"electron_barrier_eV": 2.53, "hole_barrier_eV": 2.1, "work_of_separation_J_per_m2": 1.89, "shortest_distance_across_A": 2.01, "interface_dipole_eV": 1.29}, "standard_errors": {}, "definitions": {"electron_barrier_eV": "The substrate's conduction edge less the Fermi level.", "hole_barrier_eV": "The Fermi level less the substrate's valence edge.", "work_of_separation_J_per_m2": "The energy to part the interface into two relaxed slabs, with the film still strained.", "shortest_distance_across_A": "The shortest distance between an atom of the substrate and one of the film.", "interface_dipole_eV": "How far joining raises the film's levels against the substrate's, from where a common vacuum level puts them."}, "search": ["the learned potential PET-MAD, with D3's dispersion, relaxed 32 placings, and has a work of separation of 1.23 J/m² for this one", "NiO ends, before relaxing and in one cell of its face, in Ni₂O₂, Ni₂O₂ at 2.1 Å", "the potential has no spin, and was given Mg in place of Ni and Ni in place of Co", "in the search, ferromagnetic Co kept its bulk's structure throughout"], "other_endings": [], "bonding": "shortest distance across 2.01 Å (Co–O, the film's atom first); contacts within 1.17 times their covalent radii and 0.7 Å of both atoms' shortest: Co–O 3.9 per nm² at 2.01–2.05 Å, Co–Ni 19.4 per nm² at 2.44–2.70 Å", "magnetism": ["bulk NiO is antiferromagnetic, with 1.6 µB on Ni, which came lowest from 3 collinear starts in VASP's r²SCAN before it was relaxed, by 170 meV for each magnetic atom; longer and non-collinear orders weren't tried, and the real crystal's may differ", "in our DFT code's spheres, which differ from VASP's, its magnetic atoms nearest the interface have 1.4 µB on Ni, against 1.6 µB on Ni at the bare face; inside the slab they have 1.6 µB on Ni", "NiO's cells are counted as magnetic ones, and its slab's moments needn't cancel", "with spins started as in the bulk, the joined cell has 109.5 µB, and its parts 108.8"], "moments_of_the_structures_atoms_bohr_magnetons": [1.56, 0.06, -1.56, -0.06, 1.58, -0.03, -1.58, 0.03, 1.56, -0.0, -1.56, 0.0, 1.57, -0.0, -1.57, 0.0, 1.57, 0.0, -1.57, 0.0, 1.57, 0.0, -1.57, 0.0, 1.56, -0.01, -1.57, -0.0, 1.56, -0.0, -1.56, -0.02, 1.42, 0.01, -1.44, 0.05, 1.56, 0.06, -1.56, -0.06, 1.58, -0.03, -1.58, 0.03, 1.56, -0.0, -1.56, 0.0, 1.57, -0.0, -1.57, 0.0, 1.57, -0.0, -1.57, -0.0, 1.57, 0.0, -1.57, -0.0, 1.56, 0.01, -1.57, 0.0, 1.58, 0.01, -1.56, -0.01, 1.42, -0.03, -1.42, 0.08, 1.56, 0.06, -1.56, -0.06, 1.58, -0.03, -1.58, 0.03, 1.56, -0.0, -1.56, 0.0, 1.57, -0.0, -1.57, 0.0, 1.57, -0.0, -1.57, 0.0, 1.57, 0.0, -1.57, 0.0, 1.56, -0.0, -1.57, 0.0, 1.56, -0.01, -1.56, -0.01, 1.43, -0.02, -1.42, 0.06, 2.0, 1.93, 1.94, 1.93, 1.96, 1.99, 2.0, 1.93, 1.93, 1.94, 1.91, 1.97, 2.01, 1.93, 1.93, 1.92, 1.95, 1.91, 2.0, 1.93, 1.93, 1.94, 1.96, 2.0, 2.0, 1.93, 1.93, 1.92, 1.92, 1.9, 2.0, 1.94, 1.93, 1.94, 1.97, 1.96, 2.0, 1.93, 1.93, 1.94, 1.91, 1.99, 2.0, 1.93, 1.93, 1.92, 1.97, 1.85, 2.01, 1.93, 1.93, 1.92, 1.91, 1.85, 2.0, 1.93, 1.93, 1.94, 1.97, 2.01], "structure": {"cell_A": [[2.936, 5.862, 0.0], [-5.873, 5.862, 0.0], [0.0, 0.0, 43.2]], "symbols": "Ni O Ni O Ni O Ni O Ni O Ni O Ni O Ni O Ni O Ni O Ni O Ni O Ni O Ni O Ni O Ni O Ni O Ni O Ni O Ni O Ni O Ni O Ni O Ni O Ni O Ni O Ni O Ni O Ni O Ni O Ni O Ni O Ni O Ni O Ni O Ni O Ni O Ni O Ni O Ni O Ni O Ni O Ni O Ni O Ni O Ni O Ni O Ni O Ni O Ni O Ni O Ni O Ni O Ni O Co Co Co Co Co Co Co Co Co Co Co Co Co Co Co Co Co Co Co Co Co Co Co Co Co Co Co Co Co Co Co Co Co Co Co Co Co Co Co Co Co Co Co Co Co Co Co Co Co Co Co Co Co Co Co Co Co Co Co Co", "substrate_atoms": 108, "positions_from_the_learned_potential_A": [[-2.94, 11.7, 6.75], [-1.47, 7.3, 6.74], [-2.94, 8.77, 6.75], [-1.47, 10.24, 6.74], [-1.47, 7.3, 8.85], [-2.94, 8.77, 8.87], [-1.47, 10.23, 8.85], [-2.94, 11.7, 8.87], [-2.94, 8.77, 10.95], [-1.47, 10.23, 10.97], [-2.94, 11.7, 10.95], [-1.47, 7.3, 10.97], [-1.47, 10.23, 13.06], [-2.94, 11.7, 13.06], [-1.47, 7.3, 13.06], [-2.94, 8.77, 13.06], [-2.94, 11.7, 15.13], [-1.47, 7.31, 15.13], [-2.94, 8.77, 15.13], [-1.47, 10.24, 15.13], [-1.47, 7.31, 17.21], [-2.94, 8.78, 17.21], [-1.47, 10.24, 17.21], [-2.94, 11.71, 17.21], [-2.94, 8.78, 19.33], [-1.47, 10.24, 19.29], [-2.94, 11.71, 19.33], [-1.47, 7.31, 19.29], [-1.47, 10.24, 21.43], [-2.94, 11.71, 21.39], [-1.47, 7.31, 21.44], [-2.94, 8.78, 21.39], [-2.92, 5.84, 23.57], [-1.47, 7.32, 23.52], [-2.93, 8.78, 23.59], [-1.47, 10.24, 23.49], [-0.0, 5.84, 6.75], [-4.41, 7.3, 6.74], [-0.0, 2.91, 6.75], [1.47, 4.37, 6.74], [-4.41, 7.3, 8.85], [-0.0, 2.91, 8.87], [1.47, 4.37, 8.85], [-0.0, 5.84, 8.87], [-0.0, 2.91, 10.95], [1.47, 4.37, 10.97], [-0.0, 5.84, 10.95], [-4.41, 7.3, 10.97], [1.47, 4.37, 13.06], [0.0, 5.84, 13.06], [-4.4, 7.3, 13.06], [0.0, 2.91, 13.06], [0.0, 5.84, 15.13], [-4.4, 7.31, 15.13], [0.0, 2.91, 15.13], [1.47, 4.38, 15.13], [-4.4, 7.31, 17.21], [0.0, 2.92, 17.21], [1.47, 4.38, 17.21], [0.0, 5.85, 17.21], [0.0, 2.92, 19.33], [1.47, 4.38, 19.29], [0.0, 5.85, 19.33], [-4.4, 7.31, 19.29], [1.47, 4.38, 21.44], [0.0, 5.85, 21.39], [-4.4, 7.31, 21.44], [0.0, 2.92, 21.39], [-2.93, 11.7, 23.57], [-4.4, 7.31, 23.49], [0.01, 2.91, 23.57], [1.47, 4.39, 23.52], [-2.94, 5.84, 6.75], [1.47, 7.3, 6.74], [-0.0, 8.77, 6.75], [-1.47, 4.37, 6.74], [1.47, 7.3, 8.85], [-0.0, 8.77, 8.87], [-1.47, 4.37, 8.85], [-2.94, 5.84, 8.87], [-0.0, 8.77, 10.95], [-1.47, 4.37, 10.97], [-2.94, 5.84, 10.95], [1.47, 7.3, 10.97], [-1.47, 4.37, 13.06], [-2.94, 5.84, 13.06], [1.47, 7.3, 13.06], [0.0, 8.77, 13.06], [-2.94, 5.84, 15.13], [1.47, 7.31, 15.13], [0.0, 8.77, 15.13], [-1.47, 4.38, 15.13], [1.47, 7.31, 17.21], [0.0, 8.78, 17.21], [-1.47, 4.38, 17.21], [-2.94, 5.85, 17.21], [0.0, 8.78, 19.33], [-1.47, 4.38, 19.29], [-2.93, 5.85, 19.33], [1.47, 7.31, 19.29], [-1.46, 4.38, 21.44], [-2.93, 5.85, 21.39], [1.47, 7.31, 21.43], [0.0, 8.78, 21.39], [0.0, 5.85, 23.59], [1.47, 7.31, 23.49], [0.01, 8.77, 23.57], [-1.46, 4.38, 23.49], [-2.77, 8.61, 36.46], [-1.4, 9.0, 34.41], [-1.79, 7.63, 32.36], [-2.77, 8.61, 30.31], [-1.4, 9.0, 28.25], [-1.79, 7.63, 26.2], [2.52, 5.09, 36.46], [-4.92, 5.48, 34.41], [-2.38, 9.98, 32.36], [2.52, 5.09, 30.31], [-4.92, 5.48, 28.25], [-2.38, 9.98, 26.2], [-4.53, 6.85, 36.46], [-3.16, 7.24, 34.41], [-3.55, 5.87, 32.36], [-4.53, 6.85, 30.31], [-3.16, 7.24, 28.25], [-3.55, 5.87, 26.2], [0.17, 5.68, 36.46], [1.54, 6.07, 34.41], [1.15, 4.7, 32.36], [0.17, 5.68, 30.31], [1.54, 6.07, 28.25], [1.15, 4.7, 26.2], [-1.01, 1.58, 36.46], [0.36, 1.97, 34.41], [-0.03, 0.6, 32.36], [-1.01, 1.58, 30.31], [0.36, 1.97, 28.25], [-0.03, 0.6, 26.2], [0.75, 3.33, 36.46], [-3.75, 9.59, 34.41], [-4.14, 8.22, 32.36], [0.75, 3.33, 30.31], [-3.75, 9.59, 28.25], [-4.14, 8.22, 26.2], [-0.42, 8.02, 36.46], [-1.99, 2.55, 34.41], [0.56, 7.05, 32.36], [-0.42, 8.02, 30.31], [-1.99, 2.55, 28.25], [0.56, 7.05, 26.2], [-1.59, 3.92, 36.46], [-0.22, 4.31, 34.41], [-0.62, 2.94, 32.36], [-1.59, 3.92, 30.31], [-0.22, 4.31, 28.25], [-0.62, 2.94, 26.2], [-3.94, 4.51, 36.46], [-2.57, 4.9, 34.41], [-2.96, 3.53, 32.36], [-3.94, 4.51, 30.31], [-2.57, 4.9, 28.25], [-2.96, 3.53, 26.2], [-2.18, 6.27, 36.46], [-0.81, 6.66, 34.41], [-1.2, 5.29, 32.36], [-2.18, 6.27, 30.31], [-0.81, 6.66, 28.25], [-1.2, 5.29, 26.2]], "relaxed_positions_A": [[-2.94, 11.7, 6.75], [-1.47, 7.3, 6.74], [-2.94, 8.77, 6.75], [-1.47, 10.24, 6.74], [-1.47, 7.3, 8.85], [-2.94, 8.77, 8.87], [-1.47, 10.23, 8.85], [-2.94, 11.7, 8.87], [-2.94, 8.77, 10.95], [-1.47, 10.23, 10.97], [-2.94, 11.7, 10.95], [-1.47, 7.3, 10.97], [-1.47, 10.23, 13.06], [-2.94, 11.7, 13.06], [-1.47, 7.3, 13.06], [-2.94, 8.77, 13.06], [-2.94, 11.7, 15.13], [-1.47, 7.31, 15.13], [-2.94, 8.77, 15.13], [-1.47, 10.24, 15.13], [-1.47, 7.31, 17.21], [-2.94, 8.78, 17.21], [-1.47, 10.24, 17.21], [-2.94, 11.71, 17.21], [-2.95, 8.8, 19.3], [-1.49, 10.26, 19.3], [-2.95, 11.73, 19.3], [-1.48, 7.34, 19.3], [-1.5, 10.29, 21.39], [-2.98, 11.75, 21.38], [-1.51, 7.36, 21.38], [-2.98, 8.83, 21.4], [-2.98, 5.9, 23.55], [-1.53, 7.39, 23.47], [-3.0, 8.85, 23.5], [-1.52, 10.3, 23.42], [-0.0, 5.84, 6.75], [-4.41, 7.3, 6.74], [-0.0, 2.91, 6.75], [1.47, 4.37, 6.74], [-4.41, 7.3, 8.85], [-0.0, 2.91, 8.87], [1.47, 4.37, 8.85], [-0.0, 5.84, 8.87], [-0.0, 2.91, 10.95], [1.47, 4.37, 10.97], [-0.0, 5.84, 10.95], [-4.41, 7.3, 10.97], [1.47, 4.37, 13.06], [0.0, 5.84, 13.06], [-4.4, 7.3, 13.06], [0.0, 2.91, 13.06], [0.0, 5.84, 15.13], [-4.4, 7.31, 15.13], [0.0, 2.91, 15.13], [1.47, 4.38, 15.13], [-4.4, 7.31, 17.21], [0.0, 2.92, 17.21], [1.47, 4.38, 17.21], [0.0, 5.85, 17.21], [-0.02, 2.93, 19.3], [1.45, 4.4, 19.3], [-0.02, 5.87, 19.3], [-4.42, 7.34, 19.3], [1.43, 4.43, 21.37], [-0.04, 5.9, 21.39], [-4.44, 7.35, 21.39], [-0.04, 2.96, 21.4], [-2.98, 11.76, 23.55], [-4.45, 7.38, 23.43], [-0.05, 2.95, 23.53], [1.39, 4.46, 23.46], [-2.94, 5.84, 6.75], [1.47, 7.3, 6.74], [-0.0, 8.77, 6.75], [-1.47, 4.37, 6.74], [1.47, 7.3, 8.85], [-0.0, 8.77, 8.87], [-1.47, 4.37, 8.85], [-2.94, 5.84, 8.87], [-0.0, 8.77, 10.95], [-1.47, 4.37, 10.97], [-2.94, 5.84, 10.95], [1.47, 7.3, 10.97], [-1.47, 4.37, 13.06], [-2.94, 5.84, 13.06], [1.47, 7.3, 13.06], [0.0, 8.77, 13.06], [-2.94, 5.84, 15.13], [1.47, 7.31, 15.13], [0.0, 8.77, 15.13], [-1.47, 4.38, 15.13], [1.47, 7.31, 17.21], [0.0, 8.78, 17.21], [-1.47, 4.38, 17.21], [-2.94, 5.85, 17.21], [-0.02, 8.8, 19.3], [-1.48, 4.4, 19.3], [-2.95, 5.87, 19.3], [1.45, 7.33, 19.3], [-1.5, 4.43, 21.39], [-2.97, 5.9, 21.38], [1.43, 7.35, 21.4], [-0.04, 8.82, 21.4], [-0.06, 5.92, 23.51], [1.4, 7.36, 23.45], [-0.04, 8.85, 23.53], [-1.5, 4.46, 23.44], [-2.64, 8.5, 35.98], [-1.26, 8.89, 33.93], [-1.66, 7.52, 31.88], [-2.69, 8.54, 29.84], [-1.36, 8.92, 27.8], [-1.73, 7.55, 25.5], [2.65, 4.98, 35.98], [-4.79, 5.37, 33.93], [-2.24, 9.86, 31.88], [2.6, 5.0, 29.84], [-4.87, 5.4, 27.87], [-2.24, 9.94, 25.77], [-4.4, 6.74, 35.98], [-3.03, 7.13, 33.93], [-3.42, 5.76, 31.88], [-4.43, 6.77, 29.86], [-3.1, 7.21, 27.79], [-3.46, 5.8, 25.94], [0.3, 5.57, 35.98], [1.67, 5.96, 33.93], [1.28, 4.59, 31.88], [0.25, 5.61, 29.83], [1.57, 6.02, 27.77], [1.27, 4.64, 25.46], [-0.87, 1.46, 35.98], [0.5, 1.85, 33.93], [0.11, 0.48, 31.88], [-0.91, 1.48, 29.86], [0.45, 1.92, 27.88], [0.07, 0.52, 25.95], [0.89, 3.22, 35.98], [-3.61, 9.47, 33.93], [-4.01, 8.11, 31.88], [0.86, 3.26, 29.84], [-3.69, 9.55, 27.67], [-4.12, 8.1, 25.78], [-0.29, 7.91, 35.98], [-1.85, 2.44, 33.93], [0.69, 6.93, 31.88], [-0.34, 7.93, 29.85], [-1.93, 2.47, 27.87], [0.69, 7.03, 25.72], [-1.46, 3.81, 35.98], [-0.09, 4.2, 33.93], [-0.48, 2.83, 31.88], [-1.49, 3.84, 29.86], [-0.15, 4.29, 27.78], [-0.55, 2.86, 25.97], [-3.81, 4.39, 35.98], [-2.44, 4.78, 33.93], [-2.83, 3.42, 31.88], [-3.85, 4.41, 29.86], [-2.48, 4.84, 27.86], [-2.89, 3.46, 25.97], [-2.05, 6.15, 35.98], [-0.68, 6.54, 33.93], [-1.07, 5.17, 31.88], [-2.08, 6.2, 29.84], [-0.77, 6.61, 27.65], [-1.15, 5.15, 25.72]], "largest_force_eV_per_A": 0.042}, "run_times": ["structure search with the learned potential PET-MAD and D3 (168 atoms): 225 s on 16 vCPUs (AMD EPYC).", "r²SCAN+rVV10 potentials and edges of a bulk crystal in our DFT code (4 atoms): 7 s on 16 vCPUs (AMD EPYC).", "HSE06 band edges of a bulk crystal in our DFT code (4 atoms): 9 s on 16 vCPUs (AMD EPYC).", "r²SCAN+rVV10 relaxation of a slab in our DFT code, 4 runs (60 to 168 atoms): 226 to 3,931 s each on 16 vCPUs (AMD EPYC, Intel Xeon).", "r²SCAN+rVV10 single point of a slab in our DFT code (168 atoms): 1,136 s on 60 vCPUs (Intel Xeon).", "r²SCAN+rVV10 single point of a slab in our DFT code, 2 runs (60 to 108 atoms): 307 to 368 s each on 16 vCPUs (Intel Xeon)."]}